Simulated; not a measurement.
{"formula": "Sc5TiRu6", "space_group": "Immm", "property": "plasma frequency and Fermi velocity", "method": {"name": "r²SCAN", "program": "The DFT code and BoltzTraP2 26.3.1", "known_error": "In our tests on 28 metals, its plasma frequencies missed the measured ones by 13% in the median and were mostly too high, most of all in the magnets Fe and FeSn, at 1.7 and 2.6 times the measured."}, "notes": ["BoltzTraP2 interpolated the bands from 9786 irreducible k-points. The sums over the Fermi surface are at 300 K, without spin–orbit coupling. The plasma frequency is Drude's, unscreened. All electrons are taken to have one mean free path λ, which isn't calculated. Correlations that make electrons heavier are left out."], "structure": {"cell": {"a": 4.484, "b": 6.346, "c": 13.437}, "sites": [["Sc", "2a", 0, 0, 0], ["Sc", "4i", 0, 0, 0.3334], ["Sc", "4j", 0.5, 0, 0.1661], ["Ti", "2d", 0.5, 0, 0.5], ["Ru", "4h", 0, 0.24, 0.5], ["Ru", "8l", 0, 0.2554, 0.1626]], "relaxed_in": "r²SCAN", "starting_structure": "a guess, made by putting other elements into another crystal's structure, and relaxing or resizing it with learned potentials"}, "values": {"plasma_frequency_eV": 6.2, "rms_fermi_velocity_1e5_m_per_s": 5.97, "resistivity_times_mean_free_path_1e-16_ohm_m2": 8.39, "lowest_plasma_frequency_eV": 5.88, "highest_plasma_frequency_eV": 6.75, "resistivity_times_mean_free_path_along_best_axis_1e-16_ohm_m2": 7.27, "resistivity_times_mean_free_path_along_worst_axis_1e-16_ohm_m2": 9.19}, "ground_state": {"method": "r²SCAN", "program": "dft", "energy_above_hull_meV_per_atom": 7, "magnetic_order": "none"}, "notes_on_the_results": {"notes": ["The plasma frequency is 6.75 eV along b, 5.92 along a and 5.88 along c, with a root mean square of 6.20. On their own k-mesh, these sums have 0.66 states per eV and atom at the Fermi level.", "The resistivity times λ is 7.27 × 10⁻¹⁶ Ω m² along b, 9.00 along c and 9.19 along a, with a harmonic mean of 8.39."]}, "run_times": {"this_property": ["r²SCAN single point with band energies, 22 runs (12 atoms, 240 k-points): from 12 s (bands at 77 k-points) to 81 s (bands at 1,087 k-points) on 16 vCPUs, summing to 15 min.", "BoltzTraP2, band interpolation and Boltzmann transport, 4 runs (12 atoms): from 6 s (9 bands, 77 irreducible k-points) to 16 s (10 bands, 1,178 irreducible k-points) on 4 vCPUs (AMD EPYC), summing to 41 s.", "BoltzTraP2, band interpolation and Boltzmann transport, 2 runs (12 atoms, 10 bands): 41 s (3,306 irreducible k-points) and 5.4 min (9,786 irreducible k-points) on 32 vCPUs (AMD EPYC).", "Together these used 7.4 vCPU-hours."]}}